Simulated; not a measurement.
{"formula": "Fr3P2Cl9", "space_group": "P-3m1", "property": "orbital make-up of the electronic states", "method": {"name": "r²SCAN+rVV10, with Löwdin's projections of the states", "program": "our DFT code", "known_error": "In our tests on 61 crystals, our DFT code and VASP agreed within 0.05 eV on a centre and 1 point on a share nine times in ten, but another choice of orbitals often changes a share by 10 to 60% of itself, and typically moves a centre by 0.1 eV, or by 0.3 for an early metal's d and 0.7 for a metal's p."}, "notes": ["Our DFT code projects the states on free atoms' orbitals, made orthogonal by Löwdin's method, and our own script averages over energy, so counts and shares are approximate.", "A shell's centre is the mean energy of the middle 80% of its filled states, over all its element's atoms, and its marks are the means around their 10% and 90% points. Its count includes its share of the bonds, so a formally empty shell has one too.", "Energies are from the valence-band top, and states are counted down to −17 eV. A shell may have gaps between its marks, so its centre is a mean and needn't be a level. Weight in a distant band can pull a mark far out, and the centre too.", "The shares of the highest filled and the lowest empty state are means over any states that are degenerate with them. Those within 0.3 eV can differ, since a flatter band nearby can outweigh that state.", "The rest of the states lies in shells that aren't named, such as most elements' outer s, or in no orbital, as between the atoms. Most metals' empty p shells aren't projected on, so their neighbours' counts and shares take in part of that weight.", "The values leave out spin–orbit coupling.", "The remaining notes are on the crystal's structure and ground state.", "Nearly all the compounds of Fr from which the hull is built are copies of like elements' compounds, so a missing competing phase is likelier than usual.", "The gap of a halide in r²SCAN+rVV10 is typically 25 to 35% too narrow, by our tests."], "values": {"filled_shells": {"P 3p": {"electrons_per_atom": 2.3, "centre_eV": null, "lower_mark_eV": null, "upper_mark_eV": -3.2}, "Cl 3p": {"electrons_per_atom": 5.4, "centre_eV": -3.02, "lower_mark_eV": -5.7, "upper_mark_eV": -1.6}}, "shares_within_0.3_eV_of_the_valence_band_top_percent": {"Cl 3p": 69, "P 3p": 2, "the rest": 29}, "shares_within_0.3_eV_of_the_conduction_band_bottom_percent": {"P 3p": 58, "Cl 3p": 27, "the rest": 15}, "shares_of_the_highest_filled_state_percent": {"Cl 3p": 69, "P 3p": 1, "the rest": 30}, "shares_of_the_lowest_empty_state_percent": {"P 3p": 59, "Cl 3p": 26, "the rest": 16}}, "structure": {"cell": {"a": 7.374, "c": 8.892}, "sites": [["Fr", "1a", 0, 0, 0], ["Fr", "2d", "1/3", "2/3", 0.3158], ["P", "2d", "1/3", "2/3", 0.8121], ["Cl", "3e", 0.5, 0, 0], ["Cl", "6i", 0.1872, 0.8128, 0.6766]], "relaxed_in": "r²SCAN+rVV10", "starting_structure": "a guess, made by putting other elements into another crystal's structure, with its cell estimated from like compounds, by learned potentials and a fit to DFT's volumes"}, "ground_state": {"method": "r²SCAN+rVV10", "program": "our DFT code", "energy_above_hull_meV_per_atom": 0, "magnetic_order": "none"}, "notes_on_the_results": {"notes": ["Part of P 3p lies far down, among the s bands, which pull its lower mark down to −15.0 eV, and can pull its centre too, which comes out at −6.19 eV, so neither is given as a value."]}, "run_times": {"this_property": ["Our DFT code, r²SCAN+rVV10 single point with density of states (14 atoms, 48 k-points, 567-point k-mesh for the density of states): 38 s on 16 vCPUs (Intel Xeon)."]}}